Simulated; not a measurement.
{"series": "Adsorption of BCl3 on hydroxylated Al₂O₃", "what_changes": "its form and face", "about": "These values are gathered from the members' own records, and the series may have further members that aren't given here. A pair of members is compared in the methods that have both. The methods disagree on it if two put it in opposite orders, each by more than any stated margin, and it's otherwise too close to tell if one is within that margin. Signs are counted likewise. A percentage is null where the mean size is within the margin. Agreement between methods doesn't show that they're right.", "quantities": [{"quantity": "adsorption energy, in eV", "methods_and_checks": ["Plane-wave PAW DFT, with one adsorbate in a periodic slab's cell. A learned potential proposed the poses, r²SCAN+rVV10 relaxed the best, and the other functionals took its lowest structure, which they relaxed again on metals and left as it was elsewhere, so another form may be lower in them. Each value is for the lowest structure found in which the adsorbate stays whole, counted from the clean slab and the free adsorbate, and is negative for binding. A member that reacted in every start, or in effect in its lowest structure, is missing. Reactions weren't searched for and no barrier was calculated, so a member with no remark on a lower product may be only metastable too. Members can also differ in their cell, as each one's coverage shows, and unlike surfaces in their slab's thickness and in how fully they're ended."], "members": [{"member": "hydroxylated α-Al₂O₃(0001), with 15.3 bridging OH per nm²", "note": "0.7 per nm²; B bonded to the surface's O at 1.47 Å, hydrogen-bonded, with 1 Al–O bond of the slab opened; its class is unchecked against measurements", "r²SCAN+rVV10": -1.49, "rev-vdW-DF2": -1.41, "RPBE-D3": -1.31, "HSE06-D3": -1.65, "ωB97M-V": -1.53}, {"member": "hydroxylated α-Al₂O₃(1-102), with 4.1 terminal OH and 4.1 bridging OH per nm²", "note": "0.8 per nm²; B bonded to the surface's O at 1.46 Å, hydrogen-bonded; counted from a metastable form of the clean slab; its class is unchecked against measurements", "r²SCAN+rVV10": -1.89, "rev-vdW-DF2": -1.61, "RPBE-D3": -1.52, "HSE06-D3": -2.02, "ωB97M-V": -1.96}, {"member": "amorphous Al₂O₃ with 7.2 OH per nm²", "note": "0.9 per nm²; B bonded to the surface's O at 1.49 Å, hydrogen-bonded, with 1 O–H bond of the slab opened, reaching below the outermost atoms; counted from a metastable form of the clean slab; its class is unchecked against measurements", "r²SCAN+rVV10": -1.87, "rev-vdW-DF2": -1.59, "RPBE-D3": -1.48, "HSE06-D3": -1.97, "ωB97M-V": -1.99}], "agreement": {"margin": 0.05, "all methods": {"on_each_member's_sign": {"agree": 3, "disagree": 0}, "on_each_pair's_order": {"agree": 2, "disagree": 0, "too_close_to_tell": 1}}, "rev-vdW-DF2 against r²SCAN+rVV10": {"on_each_member's_sign": {"agree": 3, "disagree": 0}, "on_each_pair's_order": {"agree": 2, "disagree": 0, "too_close_to_tell": 1}, "mean_difference": 0.213, "mean_absolute_difference_as_percent_of_the_mean_size": 12.2, "mean_absolute_difference_in_changes_between_members_as_percent_of_their_mean_size": 50.0}, "RPBE-D3 against r²SCAN+rVV10": {"on_each_member's_sign": {"agree": 3, "disagree": 0}, "on_each_pair's_order": {"agree": 2, "disagree": 0, "too_close_to_tell": 1}, "mean_difference": 0.313, "mean_absolute_difference_as_percent_of_the_mean_size": 17.9, "mean_absolute_difference_in_changes_between_members_as_percent_of_their_mean_size": 52.5}, "HSE06-D3 against r²SCAN+rVV10": {"on_each_member's_sign": {"agree": 3, "disagree": 0}, "on_each_pair's_order": {"agree": 2, "disagree": 0, "too_close_to_tell": 1}, "mean_difference": -0.13, "mean_absolute_difference_as_percent_of_the_mean_size": 7.4, "mean_absolute_difference_in_changes_between_members_as_percent_of_their_mean_size": 15.0}, "ωB97M-V against r²SCAN+rVV10": {"on_each_member's_sign": {"agree": 3, "disagree": 0}, "on_each_pair's_order": {"agree": 2, "disagree": 0, "too_close_to_tell": 1}, "mean_difference": -0.0767, "mean_absolute_difference_as_percent_of_the_mean_size": 4.4, "mean_absolute_difference_in_changes_between_members_as_percent_of_their_mean_size": 20.0}}}]}